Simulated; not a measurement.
{"material": "Pmmn Ag₃Sn(100) on P2₁/c Sr₂B₂O₅(100)", "family": "metals on semiconductors and insulators", "design": {"substrate": "Sr2B2O5", "film": "Ag3Sn", "fit": 1}, "method": "One abrupt interface between two stoichiometric slabs in vacuum, at 0 K, with the film strained to the substrate. Indices are on the axes of each space group's standard setting. Each crystal was relaxed beforehand in r²SCAN+rVV10 in VASP. The learned potential PET-MAD ranked its faces and endings, and with D3 chose the arrangement, and but for magnetic metals and some other magnets set the film's thinning and inner displacements and each slab's far face, which DFT holds as they are. r²SCAN+rVV10 in our DFT code (PAW, 480 eV, dipole correction) relaxed up to 6 Å on each side of the interface, and the same atoms of each slab alone, for up to three pairs of endings. The values are those of the pair with the highest work of separation less the cost of its two cuts, which is the potential's less what the bare slabs gain in DFT. Band edges are those of the unstrained bulk crystals in HSE06, plus any spin–orbit shift from r²SCAN in VASP, lined up by the atoms' potentials in each slab's middle, and followed to the interface along any field there.", "check_against_measurements": {"summary": "The barriers were compared with published measurements on 249 pairs, whatever face was measured and with a pair's two barriers related by its measured gap, and were 0.45 eV off for electrons and 0.53 for holes (root mean square), with the largest misses on wide gaps. Their differences between two substrates under one metal beat predicting none, though for electrons only narrowly without the gaps of over 5 eV, but those between two metals on one substrate didn't: they were 0.44 eV off against 0.38, though 70% of those measured at 0.2 eV or more had the right sign. The works were compared with those of 62 pairs, mostly from liquid drops on ceramics or glass and then raised by 28% (the median by which the solid metals' calculated surface energies exceed their liquids' measured surface tensions), and were 0.76 J/m² too high on average, most of all on nitrides, SiC and diamond, and their differences were worse than predicting none (1.04 against 0.54 J/m²). The dipole is unchecked. Where two metals' barriers were calculated to differ by 0.65 eV or more, the measured difference was typically a third of that, so a ranking of metals is the calculation's, and may not hold in real contacts. The 25 electron barriers that were calculated at 0.6 eV or less, with 1.5 eV or more for holes, were 0.5 eV too low on average. About a fifth of the library was added after this comparison: most of its magnets, ordered alloys and semimetals, every crystal of over 24 atoms, and those with Pr, Nd or a noble gas. Eleven electron barriers with those metals, seven of them Cr's, were then 0.77 eV off, or 0.43 without Cr on BN, which was 2.2 eV too low. Three more were stopped unfinished.", "properties": {"electron barrier": {"bar": "missed, with an error in a change of substrate of 0.63 eV, against a bar of 0.40 and 1.31 for predicting no change", "least_change_taken_as_resolved": "0.65 eV"}, "hole barrier": {"bar": "missed, with an error in a change of substrate of 0.80 eV, against a bar of 0.40 and 1.71 for predicting no change", "least_change_taken_as_resolved": "0.8 eV"}}, "failed": {"a barrier's change between two metals on one substrate": "an error of 0.44 eV, against a bar of 0.40 and 0.38 for predicting no change", "work of separation": "an error in a change of 1.04 J/m², against a bar of 0.45 and 0.54 for predicting no change"}}, "warnings": ["Only those faces of Sr₂B₂O₅ that have small cells were tried, so it may have one of lower energy.", "Nothing tests how far the two crystals would react in time, or whether this interface could be grown. Other faces, endings or oxygen contents can give very different values."], "caution": "Some of these results are doubtful; see the notes after them.", "substrate": {"formula": "Sr2B2O5", "space_group": "P2_1/c", "lattice_lengths_A": [7.723, 5.335, 11.824], "face": "(100)", "cells_in_the_ending": 1, "outer_planes_before_relaxing": "Sr₂O₂, B₂O₂ at 0.4 Å, O₂ at 1.2 Å, Sr₂B₂O₂ at 2.0 Å", "on_the_relaxed_bare_face": "each element's outermost atom lies at a depth of 0.0 Å for O, 0.1 Å for Sr and 0.2 Å for B", "hse06_gap_eV": 6.17, "r2scan_rvv10_gap_without_spin_orbit_coupling_eV": 4.93, "spin_orbit_coupling_included": true, "bare_ionisation_energy_eV": 5.84, "bare_electron_affinity_eV": -0.33}, "film": {"formula": "Ag3Sn", "space_group": "Pmmn", "lattice_lengths_A": [4.764, 6.022, 5.165], "face": "(100)", "cells_in_the_ending": 1, "outer_planes_before_relaxing": "Ag₃Sn, Ag₃Sn at 2.4 Å", "on_the_relaxed_bare_face": "each element's outermost atom lies at a depth of 0.0 Å for Sn and 0.1 Å for Ag", "note": "The lattice lengths are the unstrained crystal's, and the bare levels the strained film's.", "bare_work_function_eV": 4.56}, "fit": "2 cells of Ag₃Sn(100) on 1 of Sr₂B₂O₅(100), with [001] along [010], in 63.1 Å² and 148 atoms; the film is strained by +3.3% and −1.8% in the plane and −0.5% along its normal", "values": {"electron_barrier_eV": 2.78, "hole_barrier_eV": 3.39, "work_of_separation_J_per_m2": 0.58, "shortest_distance_across_A": 2.36, "interface_dipole_eV": 2.11}, "standard_errors": {}, "definitions": {"electron_barrier_eV": "The substrate's conduction edge less the Fermi level.", "hole_barrier_eV": "The Fermi level less the substrate's valence edge.", "work_of_separation_J_per_m2": "The energy to part the interface into two relaxed slabs, with the film still strained.", "shortest_distance_across_A": "The shortest distance between an atom of the substrate and one of the film.", "interface_dipole_eV": "How far joining raises the film's levels against the substrate's, from where a common vacuum level puts them."}, "search": ["the learned potential PET-MAD, with D3's dispersion, relaxed 32 placings, and has a work of separation of 0.65 J/m² for this one", "Sr₂B₂O₅ ends, before relaxing and in one cell of its face, in Sr₂O₂, B₂O₂ at 0.4 Å, O₂ at 1.2 Å, Sr₂B₂O₂ at 2.0 Å", "Ag₃Sn ends, before relaxing and in one cell of its face, in Ag₃Sn, Ag₃Sn at 2.4 Å"], "other_endings": [], "bonding": "shortest distance across 2.36 Å (Sn–O, the film's atom first); contacts within 1.17 times their covalent radii and 0.7 Å of both atoms' shortest: Sn–O 3.2 per nm² at 2.36–2.38 Å, Ag–Sr 9.5 per nm² at 3.34–3.63 Å", "structure": {"cell_A": [[5.335, 0.0, 0.0], [0.0, 11.824, 0.0], [0.0, 0.0, 48.0]], "symbols": "O O Sr Sr O O B B O O B B O O Sr Sr O O O O Sr Sr O O B B O O B B O O Sr Sr O O O O Sr Sr O O B B O O B B O O Sr Sr O O O O Sr Sr O O B B O O B B O O Sr Sr O O O O Sr Sr O O B B O O B B O O Sr Sr O O O O Sr Sr O O B B O O B B O O Sr Sr O O Ag Ag Ag Sn Ag Ag Ag Sn Ag Ag Ag Sn Ag Ag Ag Sn Ag Ag Ag Sn Ag Ag Ag Sn Ag Ag Ag Sn Ag Ag Ag Sn Ag Ag Ag Sn Ag Ag Ag Sn", "substrate_atoms": 108, "positions_from_the_learned_potential_A": [[0.39, 3.47, 7.2], [2.28, 9.38, 7.2], [2.8, 11.71, 7.24], [5.21, 5.8, 7.24], [3.75, 2.09, 7.31], [4.26, 8.0, 7.31], [2.94, 8.24, 7.41], [5.06, 2.33, 7.41], [0.61, 1.24, 7.88], [2.06, 7.15, 7.89], [0.35, 0.14, 8.76], [2.32, 6.05, 8.76], [3.52, 5.45, 8.88], [4.49, 11.36, 8.88], [0.47, 9.04, 8.97], [2.21, 3.13, 8.97], [1.19, 5.53, 9.3], [1.48, 11.44, 9.3], [4.2, 8.7, 10.8], [3.81, 2.79, 10.8], [4.86, 5.1, 10.98], [3.15, 11.01, 10.98], [1.84, 8.72, 11.06], [0.83, 2.81, 11.05], [4.97, 2.21, 11.2], [3.04, 8.12, 11.21], [4.78, 0.98, 11.9], [3.22, 6.89, 11.9], [2.42, 5.92, 12.61], [0.25, 0.01, 12.61], [1.6, 0.14, 12.71], [1.07, 6.06, 12.71], [2.43, 2.54, 12.92], [0.24, 8.46, 12.92], [4.83, 10.81, 13.09], [3.18, 4.9, 13.09], [0.51, 2.87, 14.58], [2.16, 8.78, 14.58], [2.91, 11.14, 14.75], [5.09, 5.23, 14.75], [3.74, 1.71, 14.96], [4.26, 7.62, 14.96], [2.92, 7.76, 15.06], [5.09, 1.84, 15.06], [0.55, 0.88, 15.77], [2.12, 6.79, 15.77], [0.37, 11.47, 16.46], [2.3, 5.56, 16.46], [3.49, 4.93, 16.59], [4.52, 10.85, 16.59], [0.48, 8.56, 16.73], [2.19, 2.65, 16.73], [1.13, 4.99, 16.88], [1.54, 10.91, 16.88], [4.2, 8.22, 18.5], [3.8, 2.31, 18.5], [4.85, 4.66, 18.65], [3.15, 10.57, 18.65], [1.85, 8.28, 18.79], [0.82, 2.37, 18.79], [4.96, 1.74, 18.92], [3.04, 7.66, 18.92], [4.78, 0.52, 19.61], [3.22, 6.43, 19.61], [2.42, 5.46, 20.32], [0.25, 11.37, 20.32], [1.6, 11.5, 20.42], [1.07, 5.59, 20.42], [2.43, 2.08, 20.63], [0.24, 7.99, 20.63], [4.83, 10.35, 20.8], [3.18, 4.43, 20.8], [0.51, 2.41, 22.29], [2.16, 8.32, 22.29], [2.91, 10.67, 22.46], [5.09, 4.76, 22.46], [3.74, 1.25, 22.67], [4.26, 7.16, 22.67], [2.92, 7.29, 22.77], [5.09, 1.38, 22.77], [0.55, 0.41, 23.48], [2.12, 6.33, 23.48], [0.35, 11.02, 24.17], [2.31, 5.1, 24.17], [3.51, 4.51, 24.34], [4.49, 10.43, 24.34], [0.48, 8.12, 24.39], [2.19, 2.2, 24.39], [1.16, 4.51, 24.57], [1.51, 10.42, 24.57], [4.18, 7.78, 26.15], [3.82, 1.87, 26.16], [4.92, 4.17, 26.38], [3.08, 10.08, 26.38], [1.84, 7.76, 26.51], [0.82, 1.84, 26.5], [4.94, 1.28, 26.62], [3.06, 7.19, 26.62], [4.67, 0.11, 27.39], [3.33, 6.02, 27.39], [2.47, 5.02, 27.98], [0.19, 10.93, 27.98], [1.51, 11.1, 28.03], [1.15, 5.17, 28.03], [2.48, 1.51, 28.21], [0.18, 7.41, 28.21], [4.8, 9.83, 28.38], [3.2, 3.92, 28.38], [4.07, 6.97, 40.57], [1.33, 5.47, 40.54], [1.34, 8.46, 40.54], [4.04, 9.93, 40.8], [2.27, 9.92, 38.22], [4.92, 5.45, 38.23], [4.92, 8.48, 38.23], [2.26, 6.97, 38.21], [4.07, 6.96, 35.84], [1.32, 5.49, 35.84], [1.33, 8.44, 35.84], [4.0, 9.92, 35.84], [2.27, 9.94, 33.5], [4.92, 5.45, 33.48], [4.92, 8.47, 33.47], [2.25, 6.95, 33.47], [3.99, 6.96, 31.14], [1.2, 5.49, 31.08], [1.37, 8.47, 31.19], [4.11, 9.9, 30.58], [4.07, 1.06, 40.57], [1.33, 11.38, 40.54], [1.34, 2.55, 40.54], [4.04, 4.01, 40.8], [2.27, 4.01, 38.22], [4.92, 11.36, 38.23], [4.92, 2.57, 38.23], [2.26, 1.06, 38.21], [4.07, 1.05, 35.84], [1.32, 11.4, 35.84], [1.33, 2.52, 35.84], [4.0, 4.01, 35.84], [2.22, 4.02, 33.43], [4.96, 11.36, 33.45], [4.88, 2.54, 33.52], [2.25, 1.07, 33.44], [4.06, 1.01, 31.13], [1.39, 11.39, 31.08], [1.15, 2.58, 31.16], [3.83, 4.0, 30.61]], "relaxed_positions_A": [[0.39, 3.47, 7.2], [2.28, 9.38, 7.2], [2.8, 11.71, 7.24], [5.21, 5.8, 7.24], [3.75, 2.09, 7.31], [4.26, 8.0, 7.31], [2.94, 8.24, 7.41], [5.06, 2.33, 7.41], [0.61, 1.24, 7.88], [2.06, 7.15, 7.89], [0.35, 0.14, 8.76], [2.32, 6.05, 8.76], [3.52, 5.45, 8.88], [4.49, 11.36, 8.88], [0.47, 9.04, 8.97], [2.21, 3.13, 8.97], [1.19, 5.53, 9.3], [1.48, 11.44, 9.3], [4.2, 8.7, 10.8], [3.81, 2.79, 10.8], [4.86, 5.1, 10.98], [3.15, 11.01, 10.98], [1.84, 8.72, 11.06], [0.83, 2.81, 11.05], [4.97, 2.21, 11.2], [3.04, 8.12, 11.21], [4.78, 0.98, 11.9], [3.22, 6.89, 11.9], [2.42, 5.92, 12.61], [0.25, 0.01, 12.61], [1.6, 0.14, 12.71], [1.07, 6.06, 12.71], [2.43, 2.54, 12.92], [0.24, 8.46, 12.92], [4.83, 10.81, 13.09], [3.18, 4.9, 13.09], [0.51, 2.87, 14.58], [2.16, 8.78, 14.58], [2.91, 11.14, 14.75], [5.09, 5.23, 14.75], [3.74, 1.71, 14.96], [4.26, 7.62, 14.96], [2.92, 7.76, 15.06], [5.09, 1.84, 15.06], [0.55, 0.88, 15.77], [2.12, 6.79, 15.77], [0.37, 11.47, 16.46], [2.3, 5.56, 16.46], [3.49, 4.93, 16.59], [4.52, 10.85, 16.59], [0.48, 8.56, 16.73], [2.19, 2.65, 16.73], [1.13, 4.99, 16.88], [1.54, 10.91, 16.88], [4.2, 8.22, 18.5], [3.8, 2.31, 18.5], [4.85, 4.66, 18.65], [3.15, 10.57, 18.65], [1.85, 8.28, 18.79], [0.82, 2.37, 18.79], [4.96, 1.74, 18.92], [3.04, 7.66, 18.92], [4.78, 0.52, 19.61], [3.22, 6.43, 19.61], [2.42, 5.46, 20.32], [0.25, 11.37, 20.32], [1.6, 11.5, 20.42], [1.07, 5.59, 20.42], [2.43, 2.08, 20.63], [0.24, 7.99, 20.63], [4.83, 10.35, 20.8], [3.18, 4.43, 20.8], [0.51, 2.41, 22.29], [2.16, 8.32, 22.29], [2.91, 10.67, 22.46], [5.09, 4.76, 22.46], [3.74, 1.25, 22.67], [4.26, 7.16, 22.67], [2.92, 7.29, 22.77], [5.09, 1.38, 22.77], [0.55, 0.41, 23.48], [2.12, 6.33, 23.48], [0.36, 11.01, 24.17], [2.31, 5.1, 24.17], [3.5, 4.5, 24.32], [4.5, 10.41, 24.32], [0.48, 8.11, 24.41], [2.18, 2.2, 24.42], [1.14, 4.51, 24.56], [1.52, 10.42, 24.56], [4.19, 7.77, 26.14], [3.8, 1.86, 26.15], [4.9, 4.17, 26.39], [3.1, 10.08, 26.39], [1.85, 7.77, 26.5], [0.81, 1.86, 26.5], [4.93, 1.28, 26.62], [3.06, 7.19, 26.61], [4.67, 0.11, 27.39], [3.33, 6.02, 27.38], [2.47, 5.02, 27.96], [0.2, 10.93, 27.96], [1.52, 11.09, 27.98], [1.14, 5.18, 27.98], [2.47, 1.51, 28.24], [0.2, 7.41, 28.22], [4.82, 9.82, 28.36], [3.18, 3.92, 28.37], [4.07, 6.98, 40.62], [1.33, 5.49, 40.58], [1.34, 8.48, 40.58], [4.04, 9.94, 40.85], [2.27, 9.94, 38.26], [4.92, 5.47, 38.27], [4.92, 8.5, 38.27], [2.26, 6.98, 38.26], [4.07, 6.98, 35.89], [1.32, 5.51, 35.89], [1.33, 8.45, 35.89], [4.0, 9.94, 35.89], [2.24, 9.94, 33.53], [4.91, 5.46, 33.5], [4.92, 8.48, 33.49], [2.28, 6.96, 33.51], [3.97, 6.98, 31.14], [1.2, 5.5, 31.11], [1.36, 8.47, 31.2], [4.11, 9.91, 30.6], [4.07, 1.07, 40.62], [1.33, 11.4, 40.58], [1.34, 2.57, 40.58], [4.04, 4.03, 40.85], [2.27, 4.03, 38.26], [4.92, 11.38, 38.27], [4.92, 2.59, 38.27], [2.26, 1.07, 38.26], [4.07, 1.07, 35.89], [1.32, 11.42, 35.89], [1.33, 2.54, 35.89], [4.0, 4.02, 35.89], [2.21, 4.03, 33.47], [4.97, 11.36, 33.49], [4.9, 2.56, 33.54], [2.31, 1.07, 33.46], [4.12, 1.01, 31.13], [1.4, 11.39, 31.11], [1.18, 2.6, 31.18], [3.84, 4.01, 30.65]], "largest_force_eV_per_A": 0.065}, "notes_on_the_results": {"known_limit": "Against measurements of liquid metals on crystals with a gap, this method's works of separation did worse than predicting no change. They are those of ideal, clean faces, and can be many times the measured ones, above all on diamond, SiC and nitrides. "}, "run_times": ["structure search with the learned potential PET-MAD and D3 (148 atoms): 310 s on 16 vCPUs (Intel Xeon).", "r²SCAN+rVV10 potentials and edges of a bulk crystal in our DFT code (36 atoms): 8 s on 16 vCPUs (AMD EPYC).", "HSE06 band edges of a bulk crystal in our DFT code (36 atoms): 28 s on 60 vCPUs (AMD EPYC).", "r²SCAN+rVV10 relaxation of a slab in our DFT code, 3 runs (40 to 148 atoms): 42 to 901 s each on 16 vCPUs (AMD EPYC).", "r²SCAN+rVV10 single point of a slab in our DFT code, 3 runs (40 to 148 atoms): 76 to 358 s each on 16 vCPUs (AMD EPYC, Intel Xeon)."]}